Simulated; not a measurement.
{"formula": "ZrTaIr6", "space_group": "P4/mmm", "property": "plasma frequency and Fermi velocity", "method": {"name": "r²SCAN", "program": "The DFT code and BoltzTraP2 26.3.1", "known_error": "In our tests on 28 metals, its plasma frequencies missed the measured ones by 13% in the median and were mostly too high, most of all in the magnets Fe and FeSn, at 1.7 and 2.6 times the measured."}, "notes": ["BoltzTraP2 interpolated the bands from 1080 irreducible k-points. The sums over the Fermi surface are at 300 K, without spin–orbit coupling. The plasma frequency is Drude's, unscreened. All electrons are taken to have one mean free path λ, which isn't calculated. Correlations that make electrons heavier are left out."], "values": {"plasma_frequency_eV": 5.14, "rms_fermi_velocity_1e5_m_per_s": 5.81, "resistivity_times_mean_free_path_1e-16_ohm_m2": 11.7, "lowest_plasma_frequency_eV": 5.01, "highest_plasma_frequency_eV": 5.2, "resistivity_times_mean_free_path_along_best_axis_1e-16_ohm_m2": 11.6, "resistivity_times_mean_free_path_along_worst_axis_1e-16_ohm_m2": 11.9}, "structure": {"cell": {"a": 5.557, "c": 3.92}, "sites": [["Zr", "1a", 0, 0, 0], ["Ta", "1c", 0.5, 0.5, 0], ["Ir", "2f", 0, 0.5, 0], ["Ir", "4k", 0.2552, 0.2552, 0.5]], "relaxed_in": "r²SCAN", "starting_structure": "a guess, made by putting other elements into another crystal's structure, and relaxing or resizing it with learned potentials"}, "ground_state": {"method": "r²SCAN", "program": "dft", "energy_above_hull_meV_per_atom": 0, "magnetic_order": "none"}, "notes_on_the_results": {"notes": ["The plasma frequency is 5.20 eV in the ab plane and 5.01 along c, with a root mean square of 5.14. On their own k-mesh, these sums have 0.45 states per eV and atom at the Fermi level.", "The resistivity times λ is 11.6 × 10⁻¹⁶ Ω m² in the ab plane and 11.9 along c, with a harmonic mean of 11.7.", "The remaining notes are on the crystal's structure and ground state.", "An estimate puts this formula's other structure higher. It rests on a stored DFT result in the DFT code's r²SCAN."]}, "run_times": {"this_property": ["r²SCAN single point with band energies, 2 runs (8 atoms, 350 k-points): 14 s (bands at 70 k-points) and 18 s (bands at 180 k-points) on 4 vCPUs (AMD EPYC).", "r²SCAN single point with band energies, 5 runs (8 atoms, 350 k-points): from 9 s (bands at 420 k-points) to 18 s (bands at 1,080 k-points) on 16 vCPUs (AMD EPYC), summing to 66 s.", "BoltzTraP2, band interpolation and Boltzmann transport, 4 runs (8 atoms, 8 bands): from 8 s (70 irreducible k-points) to 16 s (1,080 irreducible k-points) on 4 vCPUs (Intel Xeon), summing to 46 s.", "Together these used 23 vCPU-minutes."]}}